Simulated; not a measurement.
{"title": "Diffusion of Ag through TiSi₂, as an interstitial", "series": ["Ag in silicides, between the sites", "Guests in TiSi₂, between the sites"], "method": "Plane-wave PAW DFT in our DFT code, in a neutral periodic cell of the ideal crystal, of fixed size, at 0 K, with no zero-point energy or spin–orbit coupling. The learned potential PET-OMat-S 1.0 proposed starting structures, and gives none of the values. r²SCAN relaxed them with quicker settings: a 2×2×2 k-mesh, a smearing of 0.2 eV, coarser grids, larger cores for a host's late metals, and plane waves that fade out around 390 eV. r²SCAN's energies are single points at those structures, on a 6×6×5 mesh (interpolated from a coarser one) with that cutoff at 450 eV and a search for lower electronic and magnetic states, and are extrapolated from a smearing of 0.1 eV to none. PBEsol, RPBE and optB86b-vdW gave single points on the coarse mesh, with spin only where r²SCAN has moments and with those structures stretched to each one's own lattice, and take r²SCAN's correction for the mesh.", "search": "The potential found 20 forms and tried 94 paths between them. r²SCAN then made 20 relaxations, screened the saddles that could matter by single points, and made 10 climbing-image elastic bands, from bent starts. No saddle's vibrations were calculated. The search lets the guest push out a host atom that stays near, but adds no other defect to the ideal crystal. This is diffusion through the perfect lattice, while in a real film grain boundaries are often much faster.", "definitions": "The migration barrier is the highest saddle of the lowest path found on which the guest can travel without end, over the defect's lowest form. The highest saddle over the guest's own element is the solution energy plus the barrier. The guest comes from face-centred cubic Ag. A relaxation volume is by how much the defect would swell the crystal at a fixed shape (which the bulk modulus also assumes), and directions are on the conventional cell's three axes.", "known_errors": "Interstitials' barriers in compounds haven't been checked against measurements. In tests, a final mesh 1.6 times as dense moved 9 barriers by 0.01 eV on average (0.4% of their size, and 0.03 eV at most), and 21 vacancies' formation energies by 0.03 eV on average (1.4% of their size, and 0.13 eV at most). Cells of twice the size moved 14 barriers by 0.09 eV on average (3.0% of their size, and 0.39 eV at most), and 12 vacancies' formation energies by 0.07 eV on average (2.3% of their size, and 0.29 eV at most). VASP in our DFT code's place moved 7 barriers by 0.01 eV on average (0.3% of their size, and 0.02 eV at most), and 4 vacancies' formation energies by 0.01 eV on average (0.3% of their size, and 0.02 eV at most). The search can miss a lower path or form. Of 53 routes that a test searched again, twice as hard and with other potentials, 4 ended with a saddle or a resting form over 0.1 eV lower, and 2 with one that much higher, by up to 23% of the barrier. ", "host": {"name": "TiSi₂", "structure": "the C54 phase", "space_group": "Fddd (70)", "r²SCAN lattice constants, Å": [4.779, 8.227, 8.523], "r²SCAN bulk modulus, GPa": 151, "supercell": "96 sites, at least 11.85 Å from their images", "formation energy, eV per atom": {"r²SCAN": -0.53, "PBEsol": -0.67, "RPBE": -0.52, "optB86b-vdW": -0.55}, "r²SCAN mean Bader charges, e": {"Ti": 1.25, "Si": -0.62}, "r²SCAN chemical potentials, in eV from the pure elements'": {"Ti-rich": {"Ti": 0.0, "Si": -0.79}, "Si-rich": {"Ti": -1.59, "Si": 0.0}}}, "values": {"migration barrier, eV": {"r²SCAN": 0.57, "PBEsol": 0.51, "RPBE": 0.45, "optB86b-vdW": 0.5}, "solution energy, eV": {"r²SCAN": 4.23, "PBEsol": 4.27, "RPBE": 4.17, "optB86b-vdW": 4.09}, "highest saddle over the guest's own element, eV": {"r²SCAN": 4.79, "PBEsol": 4.78, "RPBE": 4.62, "optB86b-vdW": 4.59}, "directions": "That barrier is for travel along [1 1 0] or any equivalent.", "migration barrier in all three dimensions, eV": {"r²SCAN": 0.7, "PBEsol": 0.67, "RPBE": 0.59, "optB86b-vdW": 0.64}, "agreement": "r²SCAN, PBEsol, RPBE and optB86b-vdW put the migration barrier from 0.45 to 0.57 eV, a spread of 21% of r²SCAN's value."}, "rates": {"about": "Each is log₁₀ of a rate in s⁻¹, as ν exp(−E/kT) with that functional's energy. ν is 2 THz, the frequency in a sine-shaped well of the limiting hop's r²SCAN height, length and mass. That leaves out the entropy and the number of equivalent hops, which can add two or more decades, and an error of 0.1 eV is 0.75 decades at 400 °C.", "one interstitial's passages over the highest saddle": {"100 °C": {"r²SCAN": 4.6, "PBEsol": 5.4, "RPBE": 6.2, "optB86b-vdW": 5.5}, "400 °C": {"r²SCAN": 8.1, "PBEsol": 8.5, "RPBE": 8.9, "optB86b-vdW": 8.5}, "800 °C": {"r²SCAN": 9.6, "PBEsol": 9.9, "RPBE": 10.2, "optB86b-vdW": 10.0}}}, "the lowest form, in r²SCAN": {"form": "The guest lies off the sites, 1.56 Å from the nearest. Empty or shared sites: Si (1.6 Å from the guest), Si (1.6 Å from the guest). An atom of Si (2.3 Å from the guest) lies off the sites, 2.27 Å from an atom of Si. An atom of Si (2.3 Å from the guest) lies off the sites, 2.27 Å from an atom of Si.", "guest's nearest atoms' distances, Å": {"Si": [2.28, 2.28, 2.33, 2.33], "Ti": [2.65, 2.65, 2.82, 2.82, 2.89]}, "guest's Bader charge, e": -1.39, "guest's Bader volume, Å³": 18.6, "guest's moment, μB": 0.0, "relaxation volume, Å³": 28.2, "atoms around the guest (x y z from it, Å)": "Si 1.91 0.38 1.18; Si -1.91 -0.37 1.18; Si 0.18 -1.65 -1.63; Si -0.17 1.66 -1.63; Ti -1.28 2.21 0.71; Ti 1.29 -2.21 0.71; Ti -2.43 0.02 -1.43; Ti 2.43 -0.02 -1.43; Ti 0.00 0.00 2.89"}, "the highest saddle, in r²SCAN": {"on a hop in which": "the guest moves 2.48 Å", "guest's nearest atoms' distances, Å": {"Si": [2.29, 2.35, 2.36, 2.53], "Ti": [2.57, 2.69, 2.76]}, "guest's moment, μB": 0.0, "relaxation volume, Å³": 26.9, "atoms around the guest (x y z from it, Å)": "Si 1.15 1.49 -1.30; Si 0.07 -2.23 -0.75; Si -1.47 0.10 1.84; Si 1.45 -1.27 1.65; Ti -2.42 -0.60 -0.59; Ti 1.42 1.63 1.60; Ti 2.64 -0.54 -0.59; Ti -1.05 -2.53 1.53; Si -1.06 -1.21 -2.72; Si -2.23 2.20 -0.54; Ti -1.04 1.51 -2.68; Si 1.50 -0.10 -2.91; Si -1.06 2.87 1.56"}, "path": {"about": "Energies here are r²SCAN's with the quicker settings, over form A, which is the lowest with the final ones. These hops can be repeated without end, and each round advances the guest by 2.38 Å along [1 1 0] on average.", "forms": {"A": {"energy, eV": 0.0, "form": "The guest lies off the sites, 1.56 Å from the nearest. Empty or shared sites: Si (1.6 Å from the guest), Si (1.6 Å from the guest). An atom of Si (2.3 Å from the guest) lies off the sites, 2.27 Å from an atom of Si. An atom of Si (2.3 Å from the guest) lies off the sites, 2.27 Å from an atom of Si."}}, "hops": [{"from": "A", "to": "A", "in which": "the guest moves 2.48 Å", "top, eV": 0.57}]}, "run_times": ["r²SCAN relaxation of the perfect supercell, in our DFT code (96 atoms): 31 s on 16 vCPUs (AMD EPYC).", "r²SCAN single points at the full cutoff, on the fine mesh with a search for lower electronic states, and on the coarse mesh, in our DFT code, 4 runs (96 to 97 atoms): 315 to 453 s each on 16 vCPUs (AMD EPYC).", "single points in PBEsol, RPBE, optB86b-vdW, in our DFT code, 2 runs (96 to 97 atoms): 58 to 319 s each on 8 vCPUs (AMD EPYC).", "relaxations of a reference crystal or molecule in each functional, in our DFT code, 8 runs (2 to 8 atoms): 5 to 98 s each on 8 vCPUs (AMD EPYC).", "a search for forms and paths with the learned potential PET-OMat-S 1.0, which only proposes structures (97 atoms): 729 s on 8 vCPUs (Intel Xeon).", "a stretch of the search for the lowest path, which is many r²SCAN relaxations and elastic bands, in our DFT code, 2 runs (97 atoms): 477 to 2,831 s each on 16 vCPUs (AMD EPYC)."]}